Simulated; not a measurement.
{"formula": "Ba3Al2Se6", "space_group": "C2/c", "property": "orbital make-up of the electronic states", "method": {"name": "r²SCAN+rVV10, with Löwdin's projections of the states", "program": "our DFT code", "known_error": "In our tests on 61 crystals, our DFT code and VASP agreed within 0.05 eV on a centre and 1 point on a share nine times in ten, but another choice of orbitals often changes a share by 10 to 60% of itself, and typically moves a centre by 0.1 eV, or by 0.3 for an early metal's d and 0.7 for a metal's p."}, "notes": ["Our DFT code projects the states on free atoms' orbitals, made orthogonal by Löwdin's method, and our own script averages over energy, so counts and shares are approximate.", "A shell's centre is the mean energy of the middle 80% of its filled states, over all its element's atoms, and its marks are the means around their 10% and 90% points. Its count includes its share of the bonds, so a formally empty shell has one too.", "Energies are from the valence-band top, and states are counted down to −17 eV. A shell may have gaps between its marks, so its centre is a mean and needn't be a level. Weight in a distant band can pull a mark far out, and the centre too.", "The shares of the highest filled and the lowest empty state are means over any states that are degenerate with them. Those within 0.3 eV can differ, since a flatter band nearby can outweigh that state.", "The rest of the states lies in shells that aren't named, such as most elements' outer s, or in no orbital, as between the atoms. Most metals' empty p shells aren't projected on, so their neighbours' counts and shares take in part of that weight.", "The empty d shell of Ba is projected on for the shares, and not for the counts.", "The d shell of Ba is wide enough to take in part of the neighbours' states, so its weight in the filled states can be too high.", "These states are calculated without spin–orbit coupling, which would split Ba 5p and Se 4p.", "The remaining notes are on the crystal's structure and ground state.", "The gap in r²SCAN+rVV10 is typically 20 to 30% too narrow, by our tests."], "structure": {"cell": {"a": 9.422, "b": 14.949, "c": 9.388, "beta": 91.79}, "sites": [["Ba", "4e", 0, 0.0354, 0.25], ["Ba", "8f", 0.0956, 0.3616, 0.0123], ["Al", "8f", 0.1837, 0.1639, 0.5652], ["Se", "8f", 0.0628, 0.1418, 0.9575], ["Se", "8f", 0.1805, 0.4533, 0.3335], ["Se", "8f", 0.2243, 0.3083, 0.6718]], "relaxed_in": "r²SCAN+rVV10", "starting_structure": "a guess, made by putting other elements into another crystal's structure, and relaxing or resizing it with learned potentials"}, "values": {"filled_shells": {"Ba 5p": {"electrons_per_atom": 6.0, "centre_eV": -12.42, "lower_mark_eV": -13.1, "upper_mark_eV": -11.3}, "Al 3p": {"electrons_per_atom": 1.8, "centre_eV": null, "lower_mark_eV": null, "upper_mark_eV": -1.8}, "Se 4p": {"electrons_per_atom": 5.1, "centre_eV": -1.65, "lower_mark_eV": -3.8, "upper_mark_eV": -0.5}}, "shares_within_0.3_eV_of_the_valence_band_top_percent": {"Se 4p": 92, "Ba 5d": 5, "Al 3p": 1, "the rest": 3}, "shares_within_0.3_eV_of_the_conduction_band_bottom_percent": {"Ba 5d": 72, "Al 3p": 7, "Se 4p": 6, "the rest": 16}, "shares_of_the_highest_filled_state_percent": {"Se 4p": 94, "Ba 5d": 3, "the rest": 3}, "shares_of_the_lowest_empty_state_percent": {"Ba 5d": 71, "Al 3p": 9, "Se 4p": 4, "the rest": 15}}, "ground_state": {"method": "r²SCAN+rVV10", "program": "our DFT code", "energy_above_hull_meV_per_atom": 7, "magnetic_order": "none"}, "notes_on_the_results": {"notes": ["Part of Al 3p lies far down, among the s bands, which pull its lower mark down to −12.7 eV, and can pull its centre too, which comes out at −5.81 eV, so neither is given as a value.", "The highest energy at which Ba 5p holds most of the states is −12.04 eV, with no empty range between that and the next filled states."]}, "run_times": {"this_property": ["Our DFT code, r²SCAN+rVV10 single point with density of states, 2 runs (22 atoms, 48 k-points, 294-point k-mesh for the density of states): 77 to 83 s each on 16 vCPUs (AMD EPYC).", "Of these, the runs added for the analysis of the shells (methods run: r²SCAN+rVV10) used 21 vCPU-minutes.", "Of these, the runs added for the analysis of the band edges (methods run: r²SCAN+rVV10) used 22 vCPU-minutes.", "A calculation may also rest on runs that weren't added for it."]}}